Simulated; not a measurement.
{"formula": "Ba3Al2Se6", "space_group": "C2/c", "property": "Bader charges", "method": {"name": "r²SCAN+rVV10, with Bader's analysis of the density", "program": "our DFT code", "known_error": "In our tests on over 100 crystals, our DFT code's and VASP's mean charges of an element differed by 0.01 e in the median, and by about 0.3 e at most, in perchlorates, where our DFT code's match a calculation with all the electrons."}, "notes": ["Sites are numbered by element in the order of the structure's list, and are given only where an element's atoms differ by 0.05 e or more.", "A Bader charge is not an oxidation state: in a salt it's usually smaller, and in an alloy it also counts how the atoms share the space.", "Our own script averages the atoms' charges, and gives any maximum of the density on a bond between two like atoms of a non-metal or metalloid to those atoms.", "The remaining notes are on the crystal's structure and ground state.", "The gap in r²SCAN+rVV10 is typically 20 to 30% too narrow, by our tests."], "structure": {"cell": {"a": 9.422, "b": 14.949, "c": 9.388, "beta": 91.79}, "sites": [["Ba", "4e", 0, 0.0354, 0.25], ["Ba", "8f", 0.0956, 0.3616, 0.0123], ["Al", "8f", 0.1837, 0.1639, 0.5652], ["Se", "8f", 0.0628, 0.1418, 0.9575], ["Se", "8f", 0.1805, 0.4533, 0.3335], ["Se", "8f", 0.2243, 0.3083, 0.6718]], "relaxed_in": "r²SCAN+rVV10", "starting_structure": "a guess, made by putting other elements into another crystal's structure, and relaxing or resizing it with learned potentials"}, "values": {"mean_charges_e": {"Ba": 1.49, "Al": 2.23, "Se": -1.49}, "charges_of_unlike_sites_e": {"Se1": -1.47, "Se2": -1.46, "Se3": -1.53}, "mean_basin_volumes_Å3": {"Ba": 28.2, "Al": 5.9, "Se": 39.0}}, "ground_state": {"method": "r²SCAN+rVV10", "program": "our DFT code", "energy_above_hull_meV_per_atom": 7, "magnetic_order": "none"}, "run_times": {"this_property": ["Our DFT code, r²SCAN+rVV10 single point with Bader charges (22 atoms, 63 k-points): 32 s on 16 vCPUs (AMD EPYC)."]}}